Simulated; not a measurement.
{"title": "Diffusion of Ge through θ-TaN, as an interstitial", "series": ["Ge in conducting nitrides, between the sites", "Guests in θ-TaN, between the sites"], "method": "Plane-wave PAW DFT in our DFT code, in a neutral periodic cell of the ideal crystal, of fixed size, at 0 K, with no zero-point energy or spin–orbit coupling. The learned potentials PET-MAD-S 1.6 and PET-OMat-S 1.0 proposed starting structures, and give none of the values. r²SCAN relaxed them with quicker settings: a 2×2×2 k-mesh, a smearing of 0.2 eV, coarser grids, larger cores for a host's late metals, and plane waves that fade out around 390 eV. r²SCAN's energies are single points at those structures, on a 6×6×6 mesh (interpolated from a coarser one) with that cutoff at 510 eV and a search for lower electronic and magnetic states, and are extrapolated from a smearing of 0.1 eV to none. PBEsol, RPBE and optB86b-vdW gave single points on the coarse mesh, with spin only where r²SCAN has moments and with those structures stretched to each one's own lattice, and take r²SCAN's correction for the mesh. Tantalum has 13 valence electrons.", "search": "As the barrier was high, each potential led a search of its own. In the one that is kept, the potential found 16 forms and tried 138 paths between them. Over both, r²SCAN made 91 relaxations, screened the saddles that could matter by single points, and made 82 climbing-image elastic bands, from bent starts. No saddle's vibrations were calculated. Forms in which a whole row of Ta has shifted were set aside, with their lower paths, as only a periodic cell has them. The search lets the guest push out a host atom that stays near, but adds no other defect to the ideal crystal. This is diffusion through the perfect lattice, while in a real film grain boundaries are often much faster.", "definitions": "The migration barrier is the highest saddle of the lowest path found on which the guest can travel without end, over the defect's lowest form. The highest saddle over the guest's own element is the solution energy plus the barrier. The guest comes from diamond-cubic Ge. A relaxation volume is by how much the defect would swell the crystal at a fixed shape (which the bulk modulus also assumes), and directions are on the conventional cell's three axes.", "known_errors": "Interstitials' barriers in compounds haven't been checked against measurements. In tests, a final mesh 1.6 times as dense moved 9 barriers by 0.01 eV on average (0.4% of their size, and 0.03 eV at most), and 21 vacancies' formation energies by 0.03 eV on average (1.4% of their size, and 0.13 eV at most). Cells of twice the size moved 14 barriers by 0.09 eV on average (3.0% of their size, and 0.39 eV at most), and 12 vacancies' formation energies by 0.07 eV on average (2.3% of their size, and 0.29 eV at most). VASP in our DFT code's place moved 7 barriers by 0.01 eV on average (0.3% of their size, and 0.02 eV at most), and 4 vacancies' formation energies by 0.01 eV on average (0.3% of their size, and 0.02 eV at most). The search can miss a lower path or form. Of 53 routes that a test searched again, twice as hard and with other potentials, 4 ended with a saddle or a resting form over 0.1 eV lower, and 2 with one that much higher, by up to 23% of the barrier. ", "host": {"name": "θ-TaN", "structure": "WC type", "space_group": "P-6m2 (187)", "r²SCAN lattice constants, Å": [2.936, 2.936, 2.885], "r²SCAN bulk modulus, GPa": 357, "supercell": "128 sites, at least 11.54 Å from their images", "formation energy, eV per atom": {"r²SCAN": -1.33, "PBEsol": -1.33, "RPBE": -0.94, "optB86b-vdW": -1.33}, "r²SCAN mean Bader charges, e": {"Ta": 1.66, "N": -1.66}, "r²SCAN chemical potentials, in eV from the pure elements'": {"Ta-rich": {"Ta": 0.0, "N": -2.65}, "N-rich": {"Ta": -2.65, "N": 0.0}}}, "values": {"migration barrier, eV": {"r²SCAN": 3.83, "PBEsol": 3.3, "RPBE": 3.48, "optB86b-vdW": 3.4}, "solution energy, eV": {"r²SCAN": 10.19, "PBEsol": 9.92, "RPBE": 9.53, "optB86b-vdW": 9.85}, "highest saddle over the guest's own element, eV": {"r²SCAN": 14.02, "PBEsol": 13.21, "RPBE": 13.01, "optB86b-vdW": 13.25}, "directions": "That barrier is for travel within the (0 0 1) plane or any equivalent.", "migration barrier in all three dimensions (an upper bound), eV": {"r²SCAN": 5.54, "PBEsol": 5.5, "RPBE": 5.45, "optB86b-vdW": 5.46}, "with the guest never resting on a host atom's site": {"lowest such form over the lowest of all, eV": {"r²SCAN": 2.96, "PBEsol": 2.64, "RPBE": 2.84, "optB86b-vdW": 2.74}, "migration barrier from that form, eV": {"r²SCAN": 1.62, "PBEsol": 1.64, "RPBE": 1.3, "optB86b-vdW": 1.53}}, "agreement": "r²SCAN, PBEsol, RPBE and optB86b-vdW put the migration barrier from 3.30 to 3.83 eV, a spread of 14% of r²SCAN's value."}, "rates": {"about": "Each is log₁₀ of a rate in s⁻¹, as ν exp(−E/kT) with that functional's energy. ν is 10 THz, the frequency in a sine-shaped well of the limiting hop's r²SCAN height, length and mass. That leaves out the entropy and the number of equivalent hops, which can add two or more decades, and an error of 0.1 eV is 0.75 decades at 400 °C.", "one interstitial's passages over the highest saddle": {"100 °C": {"r²SCAN": -38.8, "PBEsol": -31.5, "RPBE": -34.0, "optB86b-vdW": -33.0}, "400 °C": {"r²SCAN": -15.7, "PBEsol": -11.7, "RPBE": -13.1, "optB86b-vdW": -12.5}, "800 °C": {"r²SCAN": -5.0, "PBEsol": -2.5, "RPBE": -3.3, "optB86b-vdW": -3.0}}}, "the lowest form, in r²SCAN": {"form": "The guest is on a site of N, 0.09 Å from its centre. An atom of N lies off the sites, 1.88 Å from the guest.", "guest's nearest atoms' distances, Å": {"N": [1.88], "Ta": [2.38, 2.38, 2.4, 2.41, 2.43, 2.43]}, "guest's Bader charge, e": -0.48, "guest's Bader volume, Å³": 12.8, "guest's moment, μB": 0.0, "relaxation volume, Å³": 23.0, "atoms around the guest (x y z from it, Å)": "N 1.23 -0.71 1.23; Ta 1.52 0.95 -1.57; Ta -0.06 -1.79 -1.57; Ta -1.62 0.93 1.51; Ta -1.62 0.93 -1.53; Ta 1.55 1.13 1.49; Ta -0.21 -1.91 1.49; N -0.06 0.03 -2.97; N 3.00 0.12 -0.15; N 1.40 -2.66 -0.15; N -0.18 0.10 3.01; N 1.45 2.65 -0.05; N -1.56 2.59 -0.02; N -1.57 -2.58 -0.05; N -3.02 0.05 -0.02"}, "the highest saddle, in r²SCAN": {"on a hop in which": "an atom of N moves 1.48 Å and the guest moves 1.38 Å", "guest's nearest atoms' distances, Å": {"N": [1.73], "Ta": [2.22, 2.22]}, "guest's Bader charge, e": -0.13, "guest's Bader volume, Å³": 11.9, "guest's moment, μB": 0.0, "relaxation volume, Å³": 21.1, "atoms around the guest (x y z from it, Å)": "N -0.39 1.68 0.00; Ta -0.41 -1.46 1.63; Ta -0.41 -1.46 -1.63; Ta 1.20 1.47 1.50; Ta 1.20 1.47 -1.50; N 1.13 -2.16 0.00; N 2.63 0.55 0.00; Ta -1.87 1.39 1.47; Ta -1.87 1.39 -1.47; N -1.86 -2.14 0.00; N -0.36 0.51 2.93; N -0.36 0.51 -2.93; Ta 2.58 -1.20 1.44; Ta 2.58 -1.20 -1.45; N -3.27 0.52 0.00; N 1.27 3.21 0.00"}, "path": {"about": "Energies here are r²SCAN's with the quicker settings, over form A, which is the lowest with the final ones. These hops can be repeated without end, and each round advances the guest by 2.94 Å along [1 1 0] on average.", "forms": {"A": {"energy, eV": 0.0, "form": "The guest is on a site of N, 0.09 Å from its centre. An atom of N lies off the sites, 1.88 Å from the guest."}, "B": {"energy, eV": 2.88, "form": "The guest lies off the sites, 1.34 Å from the nearest. Empty or shared site: N (1.3 Å from the guest). An atom of N lies off the sites, 1.81 Å from the guest."}, "C": {"energy, eV": 3.21, "form": "The guest lies off the sites, 1.61 Å from the nearest."}}, "hops": [{"from": "A", "to": "B", "in which": "an atom of N moves 1.48 Å and the guest moves 1.38 Å", "top, eV": 3.72}, {"from": "B", "to": "C", "in which": "an atom of N moves 0.94 Å", "top, eV": 3.39}, {"from": "C", "to": "B", "in which": "an atom of N moves 0.94 Å", "top, eV": 3.39}, {"from": "B", "to": "A", "in which": "an atom of N moves 1.48 Å and the guest moves 1.38 Å", "top, eV": 3.72}]}, "run_times": ["r²SCAN relaxation of the perfect supercell, in our DFT code (128 atoms): 56 s on 16 vCPUs (AMD EPYC).", "r²SCAN single points at the full cutoff, on the fine mesh with a search for lower electronic states, and on the coarse mesh, in our DFT code (128 atoms): 532 s on 16 vCPUs (AMD EPYC).", "single points in PBEsol, RPBE, optB86b-vdW, in our DFT code (128 atoms): 117 s on 8 vCPUs (AMD EPYC).", "relaxations of a reference crystal or molecule in each functional, in our DFT code, 8 runs (1 to 8 atoms): 5 to 23 s each on 8 vCPUs (AMD EPYC).", "a search for forms and paths with the learned potential PET-OMat-S 1.0, which only proposes structures (129 atoms): 6,660 s on 8 vCPUs (AMD EPYC).", "a stretch of the search for the lowest path, which is many r²SCAN relaxations and elastic bands, in our DFT code, 8 runs (129 atoms): 2,787 to 5,304 s each on 16 vCPUs (AMD EPYC, Intel Xeon).", "a stretch of the search for the lowest path, which is many r²SCAN relaxations and elastic bands, in our DFT code, 3 runs (129 atoms): 88 to 1,489 s each on one H100.", "a search for forms and paths with the learned potential PET-MAD-S 1.6, which only proposes structures (129 atoms): 14,252 s on 8 vCPUs (AMD EPYC).", "r²SCAN single points at the full cutoff, on the fine mesh with a search for lower electronic states, and on the coarse mesh, in our DFT code, 6 runs (129 atoms): 34 to 60 s each on one H100.", "single points in PBEsol, RPBE, optB86b-vdW, in our DFT code (129 atoms): 32 s on one H100."]}